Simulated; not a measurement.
{"material": "P-3m1 La₂O₃(0001) on R-3m RbLaSe₂(0001)", "family": "junctions of semiconductors and insulators", "design": {"substrate": "RbLaSe2", "film": "La2O3", "fit": 1}, "method": "One abrupt interface between two stoichiometric slabs in vacuum, at 0 K, with the film strained to the substrate. Indices are on the axes of each space group's standard setting. Each crystal was relaxed beforehand in r²SCAN+rVV10 in VASP. The learned potential PET-MAD ranked its faces and endings, and with D3 chose the arrangement, and but for magnetic metals and some other magnets set the film's thinning and inner displacements and each slab's far face, which DFT holds as they are. r²SCAN+rVV10 in our DFT code (PAW, 480 eV, dipole correction) relaxed up to 6 Å on each side of the interface, and the same atoms of each slab alone, for up to three pairs of endings. The values are those of the pair with the highest work of separation less the cost of its two cuts, which is the potential's less what the bare slabs gain in DFT. Band edges are those of the unstrained bulk crystals in HSE06, plus any spin–orbit shift from r²SCAN in VASP, lined up by the atoms' potentials in each slab's middle, and followed to the interface along any field there.", "check_against_measurements": {"summary": "The valence offsets were compared with published measurements on 103 pairs, whatever face was measured, and the conduction offsets on 40, many of them derived from measured gaps. They were 0.91 and 0.93 eV off (root mean square). Half of the valence offsets were within 0.38 eV, but 19 missed by over 1 eV, and the worst by 3.9 eV. Sorted afterwards, those with a face that is said to be made neutral by a partly filled plane, or with a warning of a field, did no better than predicting no change, and those with a gap of over 6 eV were about 1.2 eV off. The work and the dipole are unchecked. About a fifth of the library was added after this comparison: most of its magnets, ordered alloys and semimetals, every crystal of over 24 atoms, and those with Pr, Nd or a noble gas.", "properties": {"valence offset": {"bar": "missed, with a mean error in a change of 0.92 eV, against a bar of 0.35 and 1.76 for predicting no change", "least_change_taken_as_resolved": "0.95 eV"}, "conduction offset": {"bar": "missed, with a mean error in a change of 0.70 eV, against a bar of 0.35 and 1.42 for predicting no change", "least_change_taken_as_resolved": "0.95 eV"}}}, "known_limit": "Our DFT code often warns that a k-mesh, which is shifted off Γ, lacks the crystal's symmetry. For 107 bulk crystals with that warning, the HSE06 gaps were within 0.1 eV of VASP's. Its effect on the slabs is untested.", "warnings": ["Nothing tests how far the two crystals would react in time, or whether this interface could be grown. Other faces, endings or oxygen contents can give very different values."], "caution": "Some of these results are doubtful; see the notes after them.", "substrate": {"formula": "RbLaSe2", "space_group": "R-3m", "lattice_lengths_A": [4.443, 4.443, 23.658], "face": "(0001)", "cells_in_the_ending": 2, "outer_planes_before_relaxing": "Rb, Se₂ at 2.3 Å", "on_the_relaxed_bare_face": "each element's outermost atom lies at a depth of 0.0 Å for Rb, 2.0 Å for Se and 3.6 Å for La", "hse06_gap_eV": 2.87, "r2scan_rvv10_gap_without_spin_orbit_coupling_eV": 2.58, "spin_orbit_coupling_included": true, "bare_ionisation_energy_eV": 2.55, "bare_electron_affinity_eV": -0.32}, "film": {"formula": "La2O3", "space_group": "P-3m1", "lattice_lengths_A": [3.924, 3.924, 6.077], "face": "(0001)", "cells_in_the_ending": 1, "outer_planes_before_relaxing": "O, La at 0.7 Å, O at 2.1 Å", "on_the_relaxed_bare_face": "each element's outermost atom lies at a depth of 0.0 Å for O and 0.7 Å for La", "note": "The lattice lengths are the unstrained crystal's, and the bare levels the strained film's.", "hse06_gap_eV": 5.27, "r2scan_rvv10_gap_without_spin_orbit_coupling_eV": 4.18, "spin_orbit_coupling_included": true, "bare_ionisation_energy_eV": 6.58, "bare_electron_affinity_eV": 1.31}, "fit": "8 cells of La₂O₃(0001) on 6 of RbLaSe₂(0001), with [11-20] along [1-100], in 102.6 Å² and 192 atoms; the film is strained by −1.9% and −1.9% in the plane and +2.6% along its normal", "values": {"valence_offset_eV": -3.73, "conduction_offset_eV": -1.32, "work_of_separation_J_per_m2": 0.18, "shortest_distance_across_A": 2.98, "interface_dipole_eV": 0.31, "alignment": "staggered (type II), with the lower conduction edge in La₂O₃ and the higher valence edge in RbLaSe₂"}, "standard_errors": {}, "definitions": {"valence_offset_eV": "The film's valence edge less the substrate's.", "conduction_offset_eV": "The film's conduction edge less the substrate's.", "work_of_separation_J_per_m2": "The energy to part the interface into two relaxed slabs, with the film still strained.", "shortest_distance_across_A": "The shortest distance between an atom of the substrate and one of the film.", "interface_dipole_eV": "How far joining raises the film's levels against the substrate's, from where a common vacuum level puts them."}, "search": ["the learned potential PET-MAD, with D3's dispersion, relaxed 32 placings, and has a work of separation of 0.31 J/m² for this one", "RbLaSe₂(0001) is made neutral by a partly filled outer plane, and ends, before relaxing and in 2 cells of its face, in Rb, Se₂ at 2.3 Å", "La₂O₃ ends, before relaxing and in one cell of its face, in O, La at 0.7 Å, O at 2.1 Å"], "other_endings": [], "bonding": "shortest distance across 2.98 Å (O–Rb, the film's atom first); contacts within 1.17 times their covalent radii and 0.7 Å of both atoms' shortest: O–Rb 2.9 per nm² at 2.98–3.24 Å, La–Rb 1.0 per nm² at 3.70 Å", "structure": {"cell_A": [[-6.664, -3.848, 0.0], [6.664, -11.543, 0.0], [0.0, 0.0, 56.0]], "symbols": "Rb Se Se La La Se Se Rb Rb Se Se La La Se Se Rb Rb Se Se La La Se Se Rb Rb Se Se La La Se Se Rb Rb Se Se La La Se Se Rb Rb Se Se La La Se Se Rb Rb Se Se La La Se Se Rb Rb Se Se La La Se Se Rb Rb Se Se La La Se Se Rb O La O La O O La O La O O La O La O O La O La O O La O La O O La O La O O La O La O O La O La O O La O La O O La O La O O La O La O O La O La O O La O La O O La O La O O La O La O O La O La O O La O La O O La O La O O La O La O O La O La O O La O La O O La O La O O La O La O O La O La O", "substrate_atoms": 72, "positions_from_the_learned_potential_A": [[-0.03, -7.72, 6.62], [-2.22, -8.98, 8.66], [-0.01, -5.13, 8.62], [2.24, -6.4, 10.23], [-2.25, -6.43, 10.26], [-0.0, -7.7, 11.86], [2.22, -3.85, 11.86], [-0.0, -5.13, 14.18], [-2.22, -8.98, 14.18], [-2.22, -6.41, 16.51], [2.22, -6.41, 16.51], [2.22, -3.85, 18.13], [-0.0, -7.7, 18.13], [-0.0, -5.13, 19.74], [-2.22, -8.98, 19.74], [2.22, -6.41, 22.07], [-2.22, -6.41, 22.07], [-0.02, -7.71, 24.3], [-4.42, -7.68, 24.32], [-2.24, -8.99, 26.0], [0.02, -5.12, 25.91], [2.21, -6.42, 27.46], [-2.19, -6.42, 27.53], [0.09, -7.66, 29.63], [-2.25, -3.87, 6.62], [-4.44, -5.13, 8.66], [4.43, -12.83, 8.62], [0.02, -2.55, 10.23], [2.2, -14.12, 10.26], [-2.22, -3.85, 11.86], [-0.0, -0.0, 11.86], [-2.22, -1.28, 14.18], [-4.44, -5.13, 14.18], [-4.44, -2.57, 16.51], [-0.0, -2.57, 16.51], [-0.0, -0.0, 18.13], [-2.22, -3.85, 18.13], [-2.22, -1.28, 19.74], [-4.44, -5.13, 19.74], [-0.0, -2.57, 22.07], [-4.44, -2.57, 22.07], [-2.25, -3.86, 24.31], [0.02, -15.38, 24.33], [-4.47, -5.15, 26.0], [4.45, -12.82, 25.91], [-0.02, -2.58, 27.47], [2.23, -14.09, 27.54], [-2.18, -3.85, 29.58], [2.19, -11.56, 6.62], [0.0, -12.82, 8.66], [2.21, -8.98, 8.62], [4.46, -10.25, 10.23], [-0.02, -10.27, 10.26], [2.22, -11.54, 11.86], [4.44, -7.7, 11.86], [2.22, -8.98, 14.18], [-0.0, -12.83, 14.18], [-0.0, -10.26, 16.51], [4.44, -10.26, 16.51], [4.44, -7.7, 18.13], [2.22, -11.54, 18.13], [2.22, -8.98, 19.74], [-0.0, -12.83, 19.74], [4.44, -10.26, 22.07], [-0.0, -10.26, 22.07], [2.19, -11.56, 24.31], [-2.2, -11.53, 24.32], [-0.02, -12.84, 26.0], [2.24, -8.97, 25.91], [4.42, -10.27, 27.47], [0.02, -10.24, 27.55], [2.25, -11.5, 29.64], [-0.2, -13.19, 49.38], [5.35, -11.27, 48.7], [-5.75, -3.57, 47.13], [-0.2, -13.19, 45.6], [5.35, -11.27, 44.9], [-0.2, -13.19, 43.13], [5.36, -11.27, 42.44], [-5.75, -3.57, 40.9], [-0.2, -13.19, 39.36], [5.35, -11.27, 38.67], [-0.21, -13.2, 36.89], [5.36, -11.27, 36.22], [-5.73, -3.56, 34.62], [-0.2, -13.2, 33.09], [5.33, -11.28, 32.42], [-0.2, -9.35, 49.38], [-1.31, -11.27, 48.7], [0.91, -11.26, 47.13], [-0.2, -9.35, 45.6], [-1.31, -11.27, 44.9], [-0.2, -9.35, 43.13], [-1.31, -11.27, 42.44], [0.91, -11.27, 40.9], [-0.2, -9.35, 39.36], [-1.31, -11.27, 38.67], [-0.21, -9.35, 36.88], [-1.31, -11.27, 36.21], [0.92, -11.27, 34.65], [-0.21, -9.36, 33.18], [-1.3, -11.27, 32.42], [3.13, -11.27, 49.38], [2.02, -13.19, 48.7], [-2.42, -1.64, 47.13], [3.13, -11.27, 45.6], [2.02, -13.19, 44.9], [3.13, -11.27, 43.13], [2.02, -13.19, 42.44], [-2.42, -1.65, 40.9], [3.13, -11.27, 39.36], [2.02, -13.19, 38.67], [3.14, -11.27, 36.88], [2.01, -13.19, 36.23], [-2.43, -1.67, 34.64], [3.14, -11.26, 33.22], [2.04, -13.16, 32.34], [3.13, -7.42, 49.38], [2.02, -9.35, 48.7], [4.25, -9.34, 47.13], [3.13, -7.42, 45.6], [2.02, -9.34, 44.9], [3.13, -7.42, 43.13], [2.02, -9.35, 42.44], [4.24, -9.35, 40.9], [3.13, -7.42, 39.36], [2.02, -9.35, 38.67], [3.14, -7.41, 36.89], [2.02, -9.34, 36.23], [4.22, -9.34, 34.63], [3.12, -7.44, 33.08], [1.99, -9.38, 32.31], [-3.53, -7.42, 49.38], [2.02, -5.5, 48.7], [-2.42, -9.34, 47.13], [-3.53, -7.42, 45.6], [2.02, -5.5, 44.9], [-3.53, -7.42, 43.13], [2.02, -5.5, 42.44], [-2.42, -9.35, 40.9], [-3.53, -7.42, 39.36], [2.02, -5.5, 38.67], [-3.54, -7.42, 36.89], [2.03, -5.5, 36.2], [-2.42, -9.32, 34.62], [-3.51, -7.42, 33.05], [2.0, -5.51, 32.4], [-3.53, -3.57, 49.38], [-4.64, -5.5, 48.7], [-2.42, -5.49, 47.13], [-3.53, -3.58, 45.6], [-4.64, -5.5, 44.9], [-3.53, -3.57, 43.13], [-4.64, -5.5, 42.44], [-2.42, -5.5, 40.9], [-3.53, -3.57, 39.36], [-4.64, -5.5, 38.67], [-3.53, -3.58, 36.88], [-4.64, -5.51, 36.21], [-2.41, -5.51, 34.62], [-3.56, -3.55, 33.18], [-4.62, -5.47, 32.39], [-0.2, -5.5, 49.38], [-1.31, -7.42, 48.7], [0.91, -7.42, 47.13], [-0.2, -5.5, 45.6], [-1.31, -7.42, 44.9], [-0.2, -5.5, 43.13], [-1.31, -7.42, 42.44], [0.91, -7.42, 40.9], [-0.2, -5.5, 39.36], [-1.31, -7.42, 38.67], [-0.2, -5.5, 36.87], [-1.32, -7.42, 36.22], [0.93, -7.44, 34.63], [-0.2, -5.49, 33.18], [-1.26, -7.41, 32.32], [-0.2, -1.65, 49.38], [-1.31, -3.58, 48.7], [0.91, -3.57, 47.13], [-0.2, -1.65, 45.6], [-1.31, -3.57, 44.9], [-0.2, -1.65, 43.13], [-1.31, -3.57, 42.44], [0.91, -3.57, 40.9], [-0.2, -1.65, 39.36], [-1.31, -3.57, 38.67], [-0.2, -1.65, 36.89], [-1.31, -3.57, 36.22], [0.9, -3.55, 34.61], [-0.19, -1.66, 33.09], [-1.33, -3.59, 32.35]], "relaxed_positions_A": [[-0.03, -7.72, 6.62], [-2.22, -8.98, 8.66], [-0.01, -5.13, 8.62], [2.24, -6.4, 10.23], [-2.25, -6.43, 10.26], [0.0, -7.7, 11.86], [2.22, -3.85, 11.86], [0.0, -5.13, 14.18], [-2.22, -8.98, 14.18], [-2.22, -6.41, 16.51], [2.22, -6.41, 16.51], [2.22, -3.85, 18.13], [0.0, -7.7, 18.13], [0.0, -5.13, 19.74], [-2.22, -8.98, 19.74], [2.22, -6.41, 22.07], [-2.22, -6.41, 22.07], [-0.02, -7.71, 24.39], [-4.42, -7.68, 24.39], [-2.24, -8.99, 26.03], [0.02, -5.12, 25.98], [2.23, -6.41, 27.59], [-2.21, -6.42, 27.63], [0.06, -7.67, 29.59], [-2.25, -3.87, 6.62], [-4.44, -5.13, 8.66], [4.43, -12.83, 8.62], [0.02, -2.55, 10.23], [2.2, -14.12, 10.26], [-2.22, -3.85, 11.86], [0.0, 0.0, 11.86], [-2.22, -1.28, 14.18], [-4.44, -5.13, 14.18], [-4.44, -2.57, 16.51], [0.0, -2.57, 16.51], [0.0, 0.0, 18.13], [-2.22, -3.85, 18.13], [-2.22, -1.28, 19.74], [-4.44, -5.13, 19.74], [0.0, -2.57, 22.07], [-4.44, -2.57, 22.07], [-2.24, -3.86, 24.4], [0.02, -15.38, 24.39], [-4.46, -5.14, 26.03], [4.46, -12.81, 25.98], [-0.0, -2.57, 27.61], [2.22, -14.1, 27.63], [-2.21, -3.85, 29.55], [2.19, -11.56, 6.62], [0.0, -12.82, 8.66], [2.21, -8.98, 8.62], [4.46, -10.25, 10.23], [-0.02, -10.27, 10.26], [2.22, -11.54, 11.86], [4.44, -7.7, 11.86], [2.22, -8.98, 14.18], [0.0, -12.83, 14.18], [0.0, -10.26, 16.51], [4.44, -10.26, 16.51], [4.44, -7.7, 18.13], [2.22, -11.54, 18.13], [2.22, -8.98, 19.74], [0.0, -12.83, 19.74], [4.44, -10.26, 22.07], [0.0, -10.26, 22.07], [2.2, -11.55, 24.39], [-2.2, -11.53, 24.39], [-0.03, -12.84, 26.03], [2.24, -8.97, 25.98], [4.43, -10.26, 27.61], [0.0, -10.26, 27.64], [2.23, -11.52, 29.6], [-0.2, -13.19, 49.34], [5.35, -11.27, 48.66], [-5.75, -3.57, 47.1], [-0.2, -13.19, 45.56], [5.35, -11.27, 44.86], [-0.2, -13.19, 43.09], [5.35, -11.27, 42.4], [-5.75, -3.57, 40.86], [-0.2, -13.19, 39.33], [5.35, -11.27, 38.64], [-0.21, -13.19, 36.85], [5.36, -11.27, 36.15], [-5.75, -3.54, 34.62], [-0.19, -13.2, 33.02], [5.33, -11.28, 32.48], [-0.2, -9.34, 49.34], [-1.31, -11.27, 48.66], [0.91, -11.26, 47.1], [-0.2, -9.34, 45.56], [-1.31, -11.27, 44.86], [-0.2, -9.34, 43.09], [-1.31, -11.27, 42.4], [0.91, -11.27, 40.86], [-0.2, -9.34, 39.33], [-1.31, -11.27, 38.64], [-0.21, -9.35, 36.85], [-1.32, -11.27, 36.14], [0.93, -11.27, 34.64], [-0.2, -9.35, 33.13], [-1.3, -11.27, 32.48], [3.13, -11.27, 49.34], [2.02, -13.19, 48.66], [-2.42, -1.64, 47.1], [3.13, -11.27, 45.56], [2.02, -13.19, 44.86], [3.13, -11.27, 43.09], [2.02, -13.19, 42.4], [-2.42, -1.65, 40.86], [3.13, -11.27, 39.33], [2.02, -13.19, 38.64], [3.14, -11.27, 36.84], [2.01, -13.19, 36.17], [-2.43, -1.67, 34.64], [3.13, -11.25, 33.18], [2.05, -13.16, 32.39], [3.13, -7.42, 49.34], [2.02, -9.34, 48.66], [4.25, -9.34, 47.1], [3.13, -7.42, 45.56], [2.02, -9.34, 44.86], [3.13, -7.42, 43.09], [2.02, -9.34, 42.4], [4.24, -9.34, 40.86], [3.13, -7.42, 39.33], [2.02, -9.34, 38.64], [3.13, -7.41, 36.85], [2.02, -9.33, 36.17], [4.2, -9.33, 34.63], [3.12, -7.44, 33.01], [2.0, -9.38, 32.36], [-3.53, -7.42, 49.34], [2.02, -5.5, 48.66], [-2.42, -9.34, 47.1], [-3.54, -7.42, 45.56], [2.02, -5.49, 44.86], [-3.53, -7.42, 43.09], [2.02, -5.5, 42.4], [-2.42, -9.34, 40.86], [-3.53, -7.42, 39.33], [2.02, -5.5, 38.64], [-3.54, -7.42, 36.85], [2.03, -5.49, 36.14], [-2.42, -9.31, 34.61], [-3.51, -7.43, 32.99], [2.0, -5.51, 32.45], [-3.53, -3.57, 49.34], [-4.64, -5.5, 48.66], [-2.42, -5.49, 47.1], [-3.54, -3.57, 45.56], [-4.64, -5.49, 44.86], [-3.53, -3.57, 43.09], [-4.64, -5.5, 42.4], [-2.42, -5.5, 40.86], [-3.53, -3.57, 39.33], [-4.64, -5.5, 38.64], [-3.54, -3.58, 36.84], [-4.64, -5.51, 36.14], [-2.39, -5.51, 34.63], [-3.55, -3.55, 33.15], [-4.62, -5.48, 32.48], [-0.2, -5.5, 49.34], [-1.31, -7.42, 48.66], [0.91, -7.41, 47.1], [-0.2, -5.5, 45.56], [-1.31, -7.42, 44.86], [-0.2, -5.5, 43.09], [-1.31, -7.42, 42.4], [0.91, -7.42, 40.86], [-0.2, -5.5, 39.33], [-1.31, -7.42, 38.64], [-0.19, -5.5, 36.84], [-1.32, -7.42, 36.16], [0.92, -7.45, 34.63], [-0.21, -5.49, 33.14], [-1.27, -7.42, 32.37], [-0.2, -1.65, 49.34], [-1.31, -3.57, 48.66], [0.91, -3.57, 47.1], [-0.2, -1.65, 45.56], [-1.31, -3.57, 44.86], [-0.2, -1.65, 43.09], [-1.31, -3.57, 42.4], [0.91, -3.57, 40.86], [-0.2, -1.65, 39.33], [-1.31, -3.57, 38.64], [-0.2, -1.64, 36.85], [-1.31, -3.57, 36.16], [0.88, -3.56, 34.62], [-0.19, -1.66, 33.01], [-1.34, -3.59, 32.39]], "largest_force_eV_per_A": 0.029}, "notes_on_the_results": {"warnings": ["RbLaSe₂'s bare levels, and so the dipole, are those of its partly filled plane, and may be far from a real surface's. So may the line-up, where the crystals hardly bond."]}, "run_times": ["structure search with the learned potential PET-MAD and D3 (192 atoms): 161 s on 16 vCPUs (AMD EPYC).", "r²SCAN+rVV10 potentials and edges of a bulk crystal in our DFT code, 2 runs (4 to 5 atoms): 5 to 6 s each on 16 vCPUs (AMD EPYC).", "HSE06 band edges of a bulk crystal in our DFT code, 2 runs (4 to 5 atoms): 7 to 10 s each on 16 vCPUs (AMD EPYC).", "r²SCAN+rVV10 relaxation of a slab in our DFT code, 3 runs (72 to 192 atoms): 101 to 1,523 s each on 16 vCPUs (Intel Xeon).", "r²SCAN+rVV10 single point of a slab in our DFT code, 3 runs (72 to 192 atoms): 80 to 447 s each on 16 vCPUs (Intel Xeon)."]}